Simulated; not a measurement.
{"reaction": "Ni(dmap)2 + Si2H6 → NiH(dmap) + CH3N(CH3)CH2CH(CH3)OSiH2SiH3", "what": "Exchange of ligands in the gas: dmap on Ni changes places with H on the Si of Si2H6.", "abbreviations": {"dmap": "1-dimethylamino-2-propoxide, C5H12NO"}, "about": "One reaction of two uncharged molecules in the gas. The first is a precursor for atomic layer or chemical vapour deposition, a fragment of one or the product of its earlier exchanges, and the other a co-reactant, etchant, by-product or radical that it may meet. Such reactions run where doses overlap, and are only analogues of those on a surface. The reaction was listed by rule, so the same pair may react faster in another way, and its molecules may never have been made. Each is taken as a monomer, though some, such as BH3 and many of Al's, dimerise. Formulas show which atoms are joined, and no multiple bonds.", "method": {"program": "PySCF 2.15.1, in Gaussian basis sets with density fitting. Elements beyond Kr have scalar-relativistic core potentials, and lighter ones no relativity.", "search": "The learned potential OrbMol-v2 searched each molecule's shapes, conformers and spins. It sought the path from random guesses with the bonds half made, and by drawing the free molecules together, and followed each saddle down on both sides. Isomers of one complex are taken to interconvert freely.", "structures": "The lowest few forms of each molecule and the lowest path's saddles were relaxed in ωB97X-D3(BJ), in def2-TZVP with def2-SVP on C and H. So were that path's intermediates, and the reactants' complex and the deepest one where the potential binds them by over 34 kJ/mol, in one whole spin. That functional also gave the harmonic vibrations (by finite differences), the dipoles, the Mayer bond orders and the Hirshfeld charges, whose free atoms are spherical, spin-restricted Hartree–Fock ones.", "energies": "Single points on those structures in def2-TZVPD, with no counterpoise correction. ωB97M-V is the main method, and each molecule has the spin that is lowest in it. Open shells are unrestricted, and so is a singlet saddle, pair's complex or molecule with a partly filled d shell, where ωB97X-D3(BJ) finds that lower. Those states were tested for stability only in that functional, from which the others start. The d⁰ molecules of Cr, Ru and Os were tested too, unless a doubt says otherwise, but are taken as open shells only where all four functionals prefer that by 8 kJ/mol or more, since exact exchange favours it. Other singlet molecules are restricted and untested. r²SCAN has no exact exchange, and usually puts barriers too low. Spin–orbit coupling is left out, but for the levels of free O, OH and halogen atoms, which are from separate first-order PBE0 runs in our DFT code.", "thermal_terms": "Ideal gases at 1 bar, of rigid rotors with unscaled harmonic vibrations, each in one conformer. The entropy of modes under about 100 cm⁻¹ is damped by Grimme's formula. All the methods share these terms.", "rates": "Transition-state theory from the free reactants over each saddle, with Eckart's tunnelling. That is in series with their meeting, as hard spheres 5 Å across, and with the products' parting, by detailed balance with such a meeting (or for a single product, with its falling apart at kT/h). They're forward rates, in the limit of high pressure, with any complex in a steady state. An error of 10 kJ/mol changes one eightfold at 300 °C. The shared entropies' error can be tenfold too, and isn't in the spread."}, "known_errors": ["Against measurements on small molecules, ωB97M-V missed three of our five marks. Its reaction enthalpies are off by 7 kJ/mol on average (8%) in 27 cases with no transition metal, which passed, and by 20 (24%) in 14 with one, which missed. Its 16 rates of abstraction are off threefold on average, which passed. Its 12 other rates are off twentyfold, and their changes between like cases by 106%, which missed. The worst are its only two of transition metals: Ti(NMe2)4 with NH3 is ten million times too slow, for no known reason, and Fe(CO)4 with H2, which changes spin, 20,000 times too fast. Its 20 activation energies are off by 7 kJ/mol (42%), which missed. In that order CCSD(T), which lacks that Ti case, is off by 6%, 16%, elevenfold, eightfold and 21%. Four more cases have no calculated rate. Nearly all the rates are of silanes and germanes, and none is of Mo, W, Ru, Rh or Ir, nor of an exchange between centres, a silylation, an addition to an oxo or a transfer of O.", "In 47 random cases with a rate, most of them small, a separate search from other random starts gave one over ten times higher in 1 (2%), by 300,000 times, and over ten times lower in 2.", "DFT refines only the potential's lowest saddle for a stage, unless that fails. "], "molecules": {"Ni(dmap)2": {"spin": "singlet", "other_spins_over_it_kJ_mol": {"triplet": {"ωB97M-V": 12.9, "PW6B95-D3(BJ)": 12.9, "PBE0-D3(BJ)": 5.3, "r²SCAN-D4": 21.1}}, "reacting_bonds": ["Ni–O 1.84 Å, order 0.71; summed over that group's 2 donor atoms, 1.19"], "charges_e": ["Ni +0.17"], "dipole_D": 0.41, "symmetry_number": 2}, "Si2H6": {"spin": "singlet", "reacting_bonds": ["Si–H 1.49 Å, order 0.95"], "charges_e": ["Si +0.20"], "dipole_D": 0.0, "symmetry_number": 6}, "NiH(dmap)": {"spin": "triplet", "other_spins_over_it_kJ_mol": {"singlet, as one determinant that mixes spins (⟨S²⟩ is 0.59 in ωB97M-V), so the pure spin's gap can be twice this": {"ωB97M-V": 30.2, "PW6B95-D3(BJ)": 27.3, "PBE0-D3(BJ)": 32.2, "r²SCAN-D4": 31.1}}, "reacting_bonds": ["Ni–H 1.56 Å, order 0.95"], "charges_e": ["Ni +0.26"], "dipole_D": 4.65, "symmetry_number": 1}, "CH3N(CH3)CH2CH(CH3)OSiH2SiH3": {"spin": "singlet", "reacting_bonds": ["Si–O 1.65 Å, order 1.12"], "charges_e": ["Si +0.28"], "dipole_D": 3.01, "symmetry_number": 1}}, "reaction_enthalpy_at_298_K_kJ_mol": {"ωB97M-V": 78.8, "PW6B95-D3(BJ)": 81.0, "PBE0-D3(BJ)": 75.0, "r²SCAN-D4": 98.9, "range": "23.9 kJ/mol, 29% of their mean size", "signs": "agree"}, "of_which_zero_point_kJ_mol": -4.2, "reaction_entropy_at_298_K_J_mol_K": 61.2, "ωB97M-V_reaction_free_energy_at_1_bar_kJ_mol": {"100 °C": 55.8, "200 °C": 49.5, "300 °C": 43.2, "400 °C": 36.8}, "paths": [{"whole_spin": "singlet", "tries": 224, "path": "The lowest found, which DFT didn't confirm whole, so it has no rate. A lower one may exist.", "stages": [{"no_saddle_in_DFT": "The potential has one between the reactants' complex and the products' complex. Its run crashed, or ran out of time or memory."}], "lowest_complexes_found": [{"what": "the products' complex", "enthalpy_over_the_free_reactants_at_298_K_kJ_mol": {"ωB97M-V": -25.5, "PW6B95-D3(BJ)": -19.2, "PBE0-D3(BJ)": -15.6, "r²SCAN-D4": -16.2, "range": "9.9 kJ/mol, 52% of their mean size", "signs": "agree"}, "entropy_at_298_K_J_mol_K": -171.2, "parting": ["Ni–N 1.98 Å, order 0.42; summed over that group's 2 donor atoms, 0.44", "Si–H 3.40 Å, order 0.00"], "forming": ["Ni–H 1.49 Å, order 0.97", "Si–O 1.65 Å, order 1.09"], "charge_on_the_first_reactants_atoms_e": 0.06}]}, {"whole_spin": "triplet", "tries": 208, "path": "The lowest found. A lower one may exist.", "stages": [{"saddle_between": "the reactants' complex and an intermediate with both the old and the new bonds, by descents in DFT", "imaginary_mode_cm-1": "111i", "enthalpy_over_the_free_reactants_at_298_K_kJ_mol": {"ωB97M-V": 6.6, "PW6B95-D3(BJ)": 3.7, "PBE0-D3(BJ)": 0.5, "r²SCAN-D4": 23.4, "range": "22.9 kJ/mol, 268% of their mean size", "signs": "too near zero to tell"}, "of_which_zero_point_kJ_mol": 4.2, "entropy_at_298_K_J_mol_K": -155.6, "parting": ["Ni–O 1.94 Å, order 0.53; summed over that group's 2 donor atoms, 0.85", "Si–H 1.51 Å, order 0.79"], "forming": ["Ni–H 1.98 Å, order 0.17", "Si–O 2.43 Å, order 0.16"], "other_bonds_between_the_two": ["Ni–Si 2.99 Å, order 0.14"], "charge_on_the_first_reactants_atoms_e": 0.13, "spin_on_them": 1.97, "structure_Å": "Ni 0.00 0.00 0.00; C 1.02 -0.71 -3.82; H 1.67 -0.21 -4.56; H -0.02 -0.40 -4.01; H 1.09 -1.80 -3.97; C 1.41 -0.36 -2.39; H 2.46 -0.69 -2.24; O 0.58 -0.99 -1.47; C 1.37 1.17 -2.18; H 0.43 1.55 -2.61; H 2.21 1.68 -2.69; N 1.35 1.48 -0.74; C 2.61 1.15 -0.08; H 2.50 1.34 1.00; H 2.84 0.08 -0.22; H 3.45 1.75 -0.48; C 1.02 2.89 -0.51; H 0.05 3.13 -0.96; H 0.97 3.06 0.58; H 1.79 3.56 -0.94; C -0.84 0.38 4.07; H -1.86 0.79 3.93; H -0.19 1.20 4.41; H -0.89 -0.38 4.87; C -0.31 -0.21 2.76; H 0.71 -0.61 2.97; O -0.22 0.77 1.77; C -1.19 -1.37 2.28; H -2.23 -1.02 2.24; H -1.15 -2.23 2.97; N -0.80 -1.77 0.92; C 0.31 -2.73 0.95; H 1.15 -2.32 1.53; H -0.01 -3.68 1.42; H 0.66 -2.91 -0.08; C -1.91 -2.31 0.13; H -2.31 -3.24 0.58; H -2.72 -1.56 0.09; H -1.56 -2.51 -0.89; Si -2.20 1.84 0.84; H -2.92 0.81 1.62; H -1.48 1.27 -0.35; H -3.34 2.49 0.08; Si -1.38 3.65 2.02; H -0.09 3.47 2.72; H -2.42 3.99 3.04; H -1.26 4.82 1.11"}, {"saddle_between": "an intermediate with both the old and the new bonds and the products' complex, by descents on the potential, whose saddle is like this one", "imaginary_mode_cm-1": "35i", "enthalpy_over_the_free_reactants_at_298_K_kJ_mol": {"ωB97M-V": 1.8, "PW6B95-D3(BJ)": -3.0, "PBE0-D3(BJ)": -5.3, "r²SCAN-D4": 12.6, "range": "17.9 kJ/mol, of values near zero", "signs": "differ"}, "of_which_zero_point_kJ_mol": 5.9, "entropy_at_298_K_J_mol_K": -172.9, "parting": ["Ni–O 2.06 Å, order 0.31; summed over that group's 2 donor atoms, 0.59", "Si–H 1.63 Å, order 0.62"], "forming": ["Ni–H 1.69 Å, order 0.40", "Si–O 1.83 Å, order 0.64"], "other_bonds_between_the_two": ["Ni–Si 2.74 Å, order 0.23"], "charge_on_the_first_reactants_atoms_e": 0.25, "spin_on_them": 1.92, "structure_Å": "Ni 0.00 0.00 0.00; C -1.57 1.29 -3.53; H -1.22 2.00 -4.31; H -2.37 1.77 -2.95; H -2.00 0.41 -4.03; C -0.43 0.86 -2.61; H 0.35 0.38 -3.24; O -0.89 -0.03 -1.64; C 0.18 2.08 -1.91; H -0.64 2.65 -1.44; H 0.71 2.76 -2.62; N 1.09 1.65 -0.83; C 2.36 1.16 -1.38; H 3.01 0.83 -0.55; H 2.18 0.30 -2.03; H 2.88 1.94 -1.95; C 1.34 2.76 0.10; H 0.40 3.07 0.56; H 2.02 2.43 0.90; H 1.79 3.63 -0.43; C -1.34 1.58 3.47; H -1.55 2.37 2.73; H -0.54 1.93 4.14; H -2.25 1.42 4.08; C -0.91 0.30 2.78; H -0.66 -0.45 3.55; O 0.24 0.54 1.98; C -2.03 -0.27 1.90; H -2.48 0.55 1.31; H -2.83 -0.71 2.53; N -1.52 -1.25 0.93; C -1.00 -2.45 1.59; H -0.20 -2.20 2.30; H -1.80 -2.98 2.14; H -0.57 -3.12 0.83; C -2.57 -1.63 -0.02; H -3.40 -2.14 0.50; H -2.94 -0.74 -0.54; H -2.15 -2.29 -0.78; Si 1.66 -0.91 4.35; H 1.07 0.12 5.27; H 3.08 -1.11 4.77; H 0.95 -2.19 4.65; Si 1.77 -0.46 2.04; H 2.69 -1.66 1.88; H 2.74 0.65 1.83; H 1.32 -0.90 0.54"}]}], "rates": {"whole_spin": "triplet", "caution": "The singlet path has no rate, and may lie lower, so the real rate may be far higher than the one given.", "°C": [100, 200, 300, 400], "log10_rate_constant_cm3_per_molecule_and_s": {"ωB97M-V": [-17.4, -15.8, -15.5, -15.4], "PW6B95-D3(BJ)": [-17.7, -15.6, -15.2, -15.0], "PBE0-D3(BJ)": [-16.9, -15.1, -14.9, -14.8], "r²SCAN-D4": [-20.3, -17.6, -16.8, -16.4], "range": [3.4, 2.5, 1.9, 1.6]}, "ωB97M-V_log10_chance_per_collision": [-7.9, -6.3, -6.1, -6.0], "ωB97M-V_limited_at_300_°C_by": "a saddle", "ωB97M-V_tunnelling_factor_at_the_highest_saddle": [1.0, 1.0, 1.0, 1.0]}, "doubts": ["The singlet path has no rate, and may lie lower, so the real rate may be far higher than the one given.", "Some of these results are doubtful; see the notes after them."], "notes_on_the_results": {"doubts": ["The rate is the triplet path's, which the reactants in their lowest spins can reach only by a change of spin. That crossing wasn't calculated, and can make it far slower."]}, "run_times": ["search over shapes, conformers and spins, with the learned potential OrbMol-v2, 2 runs (26 to 39 atoms): 143 to 266 s each on 16 vCPUs (AMD EPYC).", "ωB97X-D3(BJ) relaxations and vibrations, and single points in four functionals, in PySCF (39 atoms): 8,293 s on 32 vCPUs (AMD EPYC).", "search over shapes, conformers and spins, with the learned potential OrbMol-v2, 2 runs (8 to 21 atoms): 16 to 112 s each on 4 vCPUs (AMD EPYC, Intel Xeon).", "ωB97X-D3(BJ) relaxations and vibrations, and single points in four functionals, in PySCF (8 atoms): 60 s on 4 vCPUs (AMD EPYC).", "ωB97X-D3(BJ) relaxations and vibrations, and single points in four functionals, in PySCF, 2 runs (21 to 26 atoms): 2,050 to 4,533 s each on 8 vCPUs (AMD EPYC).", "search for a reaction's path, with the learned potential OrbMol-v2, 2 runs (47 atoms): 3,380 to 6,303 s each on 16 vCPUs (AMD EPYC).", "a saddle search in PySCF, with no result as it passed its time limit: 60,004 s on 32 vCPUs (AMD EPYC).", "a saddle search in PySCF, with no result as it passed its time limit: 60,004 s on 60 vCPUs (AMD EPYC).", "ωB97X-D3(BJ) relaxation of a complex, its vibrations, and single points in four functionals, in PySCF (47 atoms): 15,723 s on 32 vCPUs (Intel Xeon).", "search for a reaction's path, with the learned potential OrbMol-v2, 2 runs (47 atoms): 2,835 to 3,602 s each on 32 vCPUs (AMD EPYC, Intel Xeon).", "ωB97X-D3(BJ) saddle search and vibrations, and single points in four functionals, in PySCF, 2 runs (47 atoms): 23,567 to 46,924 s each on 32 vCPUs (AMD EPYC)."]}